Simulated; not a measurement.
{"series": "Se at the Σ5 (210)[001] symmetric tilt boundary of fcc metals", "what_changes": "the host", "about": "These values are gathered from the members' own records, and the series may have further members that aren't given here. A pair of members is compared in the methods that have both. The methods disagree on it if two put it in opposite orders, each by more than any stated margin, and it's otherwise too close to tell if one is within that margin. Signs are counted likewise. A percentage is null where the mean size is within the margin. Agreement between methods doesn't show that they're right.", "quantities": [{"quantity": "segregation energy, in eV: the guest's lowest form at the boundary less its lowest in the bulk, so negative where it's bound", "methods_and_checks": [{"for": ["Ni"], "about": "In our tests on 14 cases in metals, twice the area moved the lowest segregation energy by 0.04 eV on average (6% of the mean size, and at most 0.20 eV), and the change in the work of separation by 0.05 eV on average (5% of the mean size, and at most 0.39 eV). Harder searches on other potentials found a form over 0.05 eV lower, in the bulk or at the boundary, in none of 40 random cases, and on the faces in 1 of 40. This sort missed its lab check, of segregation energies in metals. Differences between guests' enthalpies in one metal were off by 0.43 eV, or 139% of their measured size. The median of three of our higher-energy boundaries stood for a polycrystal. Ours is the lowest site's energy at 0 K, while a measurement is made hot, and averages over many sites."}, {"for": ["Cu"], "about": "r²SCAN relaxations, from a learned potential's search, with the other methods as single points on those structures, scaled to their own lattices. They're at 0 K, with one guest in a small periodic cell. In our tests on 14 cases in metals, twice the area moved the lowest segregation energy by 0.04 eV on average (6% of the mean size, and at most 0.20 eV), and the change in the work of separation by 0.05 eV on average (5% of the mean size, and at most 0.39 eV). Harder searches on other potentials found a form over 0.05 eV lower, in the bulk or at the boundary, in none of 40 random cases, and on the faces in 1 of 40. This sort missed its lab check, of segregation energies in metals. Differences between guests' enthalpies in one metal were off by 0.43 eV, or 139% of their measured size. The median of three of our higher-energy boundaries stood for a polycrystal. Ours is the lowest site's energy at 0 K, while a measurement is made hot, and averages over many sites."}], "members": [{"member": "Ni"}, {"member": "Cu", "r²SCAN": -0.95, "PBEsol": -0.85, "RPBE": -0.77}]}, {"quantity": "change in the ideal work of separation, in eV for each guest, when the boundary is parted into two free faces, with the guest in its lowest form on or just under either face", "methods_and_checks": [{"for": ["Ni"], "about": "In our tests on 14 cases in metals, twice the area moved the lowest segregation energy by 0.04 eV on average (6% of the mean size, and at most 0.20 eV), and the change in the work of separation by 0.05 eV on average (5% of the mean size, and at most 0.39 eV). Harder searches on other potentials found a form over 0.05 eV lower, in the bulk or at the boundary, in none of 40 random cases, and on the faces in 1 of 40. This sort passed its lab check, of the sign of a guest's effect on cohesion in metals. Most of those measurements are loose, and the size of the change is unchecked."}, {"for": ["Cu"], "about": "r²SCAN relaxations, from a learned potential's search, with the other methods as single points on those structures, scaled to their own lattices. They're at 0 K, with one guest in a small periodic cell. In our tests on 14 cases in metals, twice the area moved the lowest segregation energy by 0.04 eV on average (6% of the mean size, and at most 0.20 eV), and the change in the work of separation by 0.05 eV on average (5% of the mean size, and at most 0.39 eV). Harder searches on other potentials found a form over 0.05 eV lower, in the bulk or at the boundary, in none of 40 random cases, and on the faces in 1 of 40. This sort passed its lab check, of the sign of a guest's effect on cohesion in metals. Most of those measurements are loose, and the size of the change is unchecked."}], "members": [{"member": "Ni"}, {"member": "Cu", "r²SCAN": -1.94, "PBEsol": -1.78, "RPBE": -1.6}]}]}